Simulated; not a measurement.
{"material": "R3m MoS₂(0001) on Fm-3m CeO₂(111)", "family": "junctions of semiconductors and insulators", "design": {"substrate": "CeO2", "film": "MoS2 R3m", "fit": 1}, "method": "One abrupt interface between two stoichiometric slabs in vacuum, at 0 K, with the film strained to the substrate. Indices are on the axes of each space group's standard setting. Each crystal was relaxed beforehand in r²SCAN+rVV10 in VASP. The learned potential PET-MAD ranked its faces and endings, and with D3 chose the arrangement, and but for magnetic metals and some other magnets set the film's thinning and inner displacements and each slab's far face, which DFT holds as they are. r²SCAN+rVV10 in our DFT code (PAW, 480 eV, dipole correction) relaxed up to 6 Å on each side of the interface, and the same atoms of each slab alone, for up to three pairs of endings. The values are those of the pair with the highest work of separation less the cost of its two cuts, which is the potential's less what the bare slabs gain in DFT. Band edges are those of the unstrained bulk crystals in HSE06, plus any spin–orbit shift from r²SCAN in VASP, lined up by the atoms' potentials in each slab's middle, and followed to the interface along any field there.", "check_against_measurements": {"summary": "The valence offsets were compared with published measurements on 103 pairs, whatever face was measured, and the conduction offsets on 40, many of them derived from measured gaps. They were 0.91 and 0.93 eV off (root mean square). Half of the valence offsets were within 0.38 eV, but 19 missed by over 1 eV, and the worst by 3.9 eV. Sorted afterwards, those with a face that is said to be made neutral by a partly filled plane, or with a warning of a field, did no better than predicting no change, and those with a gap of over 6 eV were about 1.2 eV off. The work and the dipole are unchecked. About a fifth of the library was added after this comparison: most of its magnets, ordered alloys and semimetals, every crystal of over 24 atoms, and those with Pr, Nd or a noble gas.", "properties": {"valence offset": {"bar": "missed, with a mean error in a change of 0.92 eV, against a bar of 0.35 and 1.76 for predicting no change", "least_change_taken_as_resolved": "0.95 eV"}, "conduction offset": {"bar": "missed, with a mean error in a change of 0.70 eV, against a bar of 0.35 and 1.42 for predicting no change", "least_change_taken_as_resolved": "0.95 eV"}}}, "known_limit": "Our DFT code often warns that a k-mesh, which is shifted off Γ, lacks the crystal's symmetry. For 107 bulk crystals with that warning, the HSE06 gaps were within 0.1 eV of VASP's. Its effect on the slabs is untested.", "warnings": ["Nothing tests how far the two crystals would react in time, or whether this interface could be grown. Other faces, endings or oxygen contents can give very different values."], "caution": "Some of these results are doubtful; see the notes after them.", "substrate": {"formula": "CeO2", "space_group": "Fm-3m", "lattice_lengths_A": [5.422, 5.422, 5.422], "face": "(111)", "cells_in_the_ending": 1, "outer_planes_before_relaxing": "O, Ce at 0.8 Å, O at 1.6 Å", "on_the_relaxed_bare_face": "each element's outermost atom lies at a depth of 0.0 Å for O and 0.8 Å for Ce", "hse06_gap_eV": 3.48, "r2scan_rvv10_gap_without_spin_orbit_coupling_eV": 2.23, "spin_orbit_coupling_included": true, "bare_ionisation_energy_eV": 7.22, "bare_electron_affinity_eV": 3.74}, "film": {"formula": "MoS2", "space_group": "R3m", "lattice_lengths_A": [3.178, 3.178, 18.608], "face": "(0001)", "cells_in_the_ending": 1, "outer_planes_before_relaxing": "S, Mo at 1.6 Å", "on_the_relaxed_bare_face": "each element's outermost atom lies at a depth of 0.0 Å for S and 1.5 Å for Mo", "note": "The lattice lengths are the unstrained crystal's, and the bare levels the strained film's.", "hse06_gap_eV": 1.41, "r2scan_rvv10_gap_without_spin_orbit_coupling_eV": 1.02, "spin_orbit_coupling_included": true, "bare_ionisation_energy_eV": 5.95, "bare_electron_affinity_eV": 4.54}, "fit": "4 cells of MoS₂(0001) on 3 of CeO₂(111), with [11-20] along [1-21], in 38.2 Å² and 102 atoms; the film is strained by +4.5% and +4.5% in the plane and −2.0% along its normal", "values": {"valence_offset_eV": 1.31, "conduction_offset_eV": -0.75, "work_of_separation_J_per_m2": 0.36, "shortest_distance_across_A": 3.01, "interface_dipole_eV": 0.04, "alignment": "straddling (type I), with the lower conduction edge in MoS₂ and the higher valence edge in MoS₂"}, "standard_errors": {}, "definitions": {"valence_offset_eV": "The film's valence edge less the substrate's.", "conduction_offset_eV": "The film's conduction edge less the substrate's.", "work_of_separation_J_per_m2": "The energy to part the interface into two relaxed slabs, with the film still strained.", "shortest_distance_across_A": "The shortest distance between an atom of the substrate and one of the film.", "interface_dipole_eV": "How far joining raises the film's levels against the substrate's, from where a common vacuum level puts them."}, "search": ["the learned potential PET-MAD, with D3's dispersion, relaxed 32 placings, and has a work of separation of 0.54 J/m² for this one", "CeO₂ ends, before relaxing and in one cell of its face, in O, Ce at 0.8 Å, O at 1.6 Å", "MoS₂ ends, before relaxing and in one cell of its face, in S, Mo at 1.6 Å"], "other_endings": [], "bonding": "shortest distance across 3.01 Å (S–O, the film's atom first); contacts within 1.17 times their covalent radii and 0.7 Å of both atoms' shortest: none", "structure": {"cell_A": [[0.0, 6.641, 0.0], [-5.751, -3.32, 0.0], [0.0, 0.0, 56.0]], "symbols": "O Ce O O Ce O O Ce O O Ce O O Ce O O Ce O O Ce O O Ce O O Ce O O Ce O O Ce O O Ce O O Ce O O Ce O O Ce O O Ce O O Ce O O Ce O S Mo S S Mo S S Mo S S Mo S S Mo S S Mo S S Mo S S Mo S S Mo S S Mo S S Mo S S Mo S S Mo S S Mo S S Mo S S Mo S", "substrate_atoms": 54, "positions_from_the_learned_potential_A": [[-3.83, 0.0, 7.48], [-1.92, 1.11, 8.23], [-3.83, 2.21, 9.03], [-1.92, 1.11, 10.55], [-3.84, 2.22, 11.35], [-3.83, -0.0, 12.12], [-3.83, 2.21, 13.69], [-3.83, 0.0, 14.47], [-1.92, 1.11, 15.25], [-3.83, 0.0, 16.82], [-1.92, 1.11, 17.6], [-3.83, 2.21, 18.38], [-1.92, 1.11, 19.94], [-3.84, 2.21, 20.73], [-3.84, 0.0, 21.5], [-3.84, 2.21, 23.04], [-3.81, -0.01, 23.83], [-1.92, 1.04, 24.55], [-5.75, 3.32, 7.48], [-3.83, 4.43, 8.23], [-5.75, -1.11, 9.03], [-3.83, -2.21, 10.55], [-0.0, 2.22, 11.35], [-5.75, 3.32, 12.12], [0.0, 2.21, 13.69], [-0.0, 0.0, 14.47], [-3.83, 4.43, 15.25], [-0.0, 0.0, 16.82], [-3.83, -2.21, 17.6], [0.0, 2.21, 18.38], [-3.83, 4.43, 19.94], [-0.0, 2.21, 20.73], [-5.75, -3.32, 21.5], [-5.75, -1.11, 23.05], [-0.02, 6.63, 23.84], [-3.77, 4.45, 24.55], [-1.91, 3.32, 7.48], [-5.75, 1.11, 8.23], [-1.92, 5.54, 9.03], [-5.75, 1.11, 10.55], [-1.92, -1.1, 11.35], [-1.92, 3.32, 12.12], [-1.92, 5.53, 13.69], [-1.92, 3.32, 14.47], [-5.75, 1.11, 15.25], [-1.92, 3.32, 16.82], [0.0, 4.43, 17.6], [-1.92, 5.53, 18.38], [-0.0, 4.43, 19.94], [-1.92, -1.11, 20.71], [-1.92, 3.31, 21.51], [-1.92, -1.1, 22.99], [-1.92, 3.34, 23.84], [-0.06, 4.46, 24.55], [-4.76, 0.62, 48.52], [-3.81, 2.28, 47.01], [-4.76, 0.62, 45.49], [-0.93, 3.93, 42.47], [-5.73, 2.27, 40.96], [-0.93, 3.93, 39.44], [-5.73, 2.27, 36.39], [-4.77, 0.61, 34.88], [-5.73, 2.27, 33.36], [-4.76, 0.61, 30.36], [-3.81, 2.27, 28.84], [-4.75, 0.59, 27.33], [-4.76, -2.71, 48.52], [-3.81, -1.04, 47.01], [-4.76, -2.7, 45.49], [-0.93, 0.61, 42.47], [-5.73, -1.05, 40.96], [-0.93, 0.61, 39.44], [-5.73, -1.05, 36.39], [-4.77, -2.71, 34.88], [-5.73, -1.05, 33.36], [-4.77, -2.72, 30.36], [-3.81, -1.06, 28.84], [-4.79, -2.72, 27.33], [-1.89, 2.28, 48.52], [-0.93, 3.94, 47.01], [-1.89, 2.28, 45.49], [-3.81, 2.27, 42.47], [-2.85, 3.93, 40.96], [-3.81, 2.27, 39.44], [-2.85, 3.93, 36.39], [-1.89, 2.27, 34.88], [-2.85, 3.93, 33.36], [-1.89, 2.27, 30.36], [-0.93, 3.93, 28.84], [-1.89, 2.29, 27.33], [-1.89, -1.04, 48.52], [-0.93, 0.62, 47.01], [-1.89, -1.04, 45.49], [-3.81, -1.05, 42.47], [-2.85, 0.61, 40.96], [-3.81, -1.05, 39.44], [-2.85, 0.61, 36.39], [-1.89, -1.05, 34.88], [-2.85, 0.61, 33.36], [-1.89, -1.05, 30.36], [-0.94, 0.61, 28.84], [-1.89, -1.06, 27.33]], "relaxed_positions_A": [[-3.83, 0.0, 7.48], [-1.92, 1.11, 8.23], [-3.83, 2.21, 9.03], [-1.92, 1.11, 10.55], [-3.84, 2.22, 11.35], [-3.83, -0.0, 12.12], [-3.83, 2.21, 13.69], [-3.83, 0.0, 14.47], [-1.92, 1.11, 15.25], [-3.83, 0.0, 16.82], [-1.92, 1.11, 17.6], [-3.83, 2.21, 18.38], [-1.92, 1.11, 19.95], [-3.83, 2.21, 20.73], [-3.84, 0.0, 21.52], [-3.84, 2.21, 23.05], [-3.83, -0.0, 23.83], [-1.92, 1.07, 24.58], [-5.75, 3.32, 7.48], [-3.83, 4.43, 8.23], [-5.75, -1.11, 9.03], [-3.83, -2.21, 10.55], [-0.0, 2.22, 11.35], [-5.75, 3.32, 12.12], [0.0, 2.21, 13.69], [0.0, 0.0, 14.47], [-3.83, 4.43, 15.25], [0.0, 0.0, 16.82], [-3.83, -2.21, 17.6], [0.0, 2.21, 18.38], [-3.83, 4.43, 19.95], [-0.0, 2.21, 20.73], [-5.75, -3.32, 21.52], [-5.75, -1.11, 23.06], [-0.01, 6.64, 23.83], [-3.8, 4.44, 24.57], [-1.91, 3.32, 7.48], [-5.75, 1.11, 8.23], [-1.92, 5.54, 9.03], [-5.75, 1.11, 10.55], [-1.92, -1.1, 11.35], [-1.92, 3.32, 12.12], [-1.92, 5.53, 13.69], [-1.92, 3.32, 14.47], [-5.75, 1.11, 15.25], [-1.92, 3.32, 16.82], [0.0, 4.43, 17.6], [-1.92, 5.53, 18.38], [-0.0, 4.43, 19.95], [-1.92, -1.11, 20.72], [-1.92, 3.32, 21.52], [-1.92, -1.1, 23.02], [-1.92, 3.33, 23.83], [-0.03, 4.45, 24.58], [-4.76, 0.61, 48.55], [-3.8, 2.27, 47.04], [-4.76, 0.61, 45.52], [-0.93, 3.93, 42.5], [-5.72, 2.27, 40.99], [-0.93, 3.93, 39.47], [-5.72, 2.27, 36.42], [-4.77, 0.61, 34.91], [-5.72, 2.27, 33.39], [-4.76, 0.6, 30.39], [-3.81, 2.26, 28.88], [-4.74, 0.59, 27.37], [-4.76, -2.71, 48.55], [-3.8, -1.05, 47.04], [-4.76, -2.71, 45.52], [-0.93, 0.61, 42.5], [-5.72, -1.05, 40.99], [-0.93, 0.61, 39.47], [-5.72, -1.05, 36.42], [-4.77, -2.71, 34.91], [-5.72, -1.05, 33.39], [-4.78, -2.72, 30.39], [-3.81, -1.07, 28.88], [-4.79, -2.73, 27.37], [-1.89, 2.27, 48.55], [-0.93, 3.93, 47.04], [-1.89, 2.27, 45.52], [-3.81, 2.27, 42.5], [-2.85, 3.93, 40.99], [-3.81, 2.27, 39.47], [-2.85, 3.93, 36.42], [-1.89, 2.27, 34.91], [-2.85, 3.93, 33.39], [-1.89, 2.27, 30.39], [-0.92, 3.93, 28.88], [-1.89, 2.29, 27.37], [-1.89, -1.05, 48.55], [-0.93, 0.61, 47.04], [-1.89, -1.05, 45.52], [-3.81, -1.05, 42.5], [-2.85, 0.61, 40.99], [-3.81, -1.05, 39.47], [-2.85, 0.61, 36.42], [-1.89, -1.05, 34.91], [-2.85, 0.61, 33.39], [-1.89, -1.06, 30.39], [-0.94, 0.61, 28.88], [-1.89, -1.06, 27.36]], "largest_force_eV_per_A": 0.026}, "notes_on_the_results": {"warnings": ["Alone, the slab of MoS₂ has states deep in its gap, as a face that isn't fully reconstructed does. Its bare levels, the dipole and the work may therefore be far from a real surface's, and so may the line-up where the crystals hardly bond."]}, "run_times": ["structure search with the learned potential PET-MAD and D3 (102 atoms): 159 s on 16 vCPUs (AMD EPYC).", "r²SCAN+rVV10 potentials and edges of a bulk crystal in our DFT code (3 atoms): 14 s on 16 vCPUs (AMD EPYC).", "HSE06 band edges of a bulk crystal in our DFT code (3 atoms): 74 s on 16 vCPUs (AMD EPYC).", "r²SCAN+rVV10 potentials and edges of a bulk crystal in our DFT code (3 atoms): 9 s on 16 vCPUs (AMD EPYC).", "HSE06 band edges of a bulk crystal in our DFT code (3 atoms): 17 s on 16 vCPUs (AMD EPYC).", "r²SCAN+rVV10 relaxation of a slab in our DFT code, 2 runs (54 to 102 atoms): 330 to 3,409 s each on 16 vCPUs (AMD EPYC).", "r²SCAN+rVV10 single point of a slab in our DFT code, 2 runs (54 to 102 atoms): 126 to 870 s each on 16 vCPUs (AMD EPYC).", "r²SCAN+rVV10 relaxation of a slab in our DFT code (48 atoms): 37 s on 16 vCPUs (AMD EPYC).", "r²SCAN+rVV10 single point of a slab in our DFT code (48 atoms): 28 s on 16 vCPUs (Intel Xeon)."]}